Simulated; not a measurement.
{"material": "amorphous As₁₅S₈₅", "family": "chalcogenide glasses", "design": {"Ge": 0, "As": 15, "Sb": 0, "Si": 0, "Ga": 0, "chalcogens": {"S": 100}}, "nominal_atomic_percent": {"As": 15, "S": 85.0}, "method": "One small cell of this glass, which a learned potential quenched from the melt. r²SCAN-D3 in the DFT code relaxed the atoms without spin, in a cell whose volume the potential had set, and HSE06 was run on the result. A gap lies between a cell's highest filled and lowest empty levels at Γ. The gap without tail states leaves about four orbitals per hundred atoms out of each band. The formation energy is from the elements' crystals, with no correction. The quench is many orders of magnitude faster than any real melt's, and the glass has no hydrogen or pores, so a deposited film may be denser or lighter. This composition may crystallise or unmix when it is really melted. In tests r²SCAN-D3 lowered the potential's resting cells by 20 to 75 meV/atom, so the potential's structures are approximate.", "check_against_measurements": "None of these values has been checked against measurements.", "atoms_in_the_cell": {"As": 12, "S": 68}, "shows_crystalline_order": false, "formation_energy_ev_per_atom": 0.013, "r2scan_gap_ev": 2.136, "r2scan_gap_without_tail_states_ev": 2.469, "hse06_gap_ev": 2.846, "hse06_gap_without_tail_states_ev": 3.201, "relaxation": {"converged": true, "steps": 70, "energy_change_ev": -5.19, "largest_force_left_ev_per_angstrom": 0.043}, "structure_from_the_learned_potential": {"cubic_cell_side_angstrom": 13.026, "positions_angstrom": {"As": [[3.297, 10.98, 5.508], [3.447, 0.834, 12.306], [3.895, 9.298, 0.468], [7.636, 5.3, 1.936], [2.37, 4.246, 9.423], [5.296, 5.287, 8.102], [5.239, 3.262, 1.582], [3.732, 7.068, 4.244], [9.789, 12.505, 9.39], [8.541, 9.937, 12.842], [9.846, 7.463, 9.76], [0.093, 8.805, 9.949]], "S": [[4.546, 1.658, 4.877], [4.428, 10.304, 3.624], [10.89, 5.453, 1.213], [2.137, 8.139, 12.613], [12.71, 1.39, 4.988], [11.828, 0.433, 8.942], [7.318, 8.389, 11.705], [5.116, 7.493, 1.224], [11.0, 9.215, 10.68], [0.566, 3.964, 12.254], [10.617, 7.096, 2.44], [11.412, 3.686, 7.722], [5.242, 8.73, 7.428], [4.408, 0.003, 1.181], [11.599, 12.752, 5.425], [9.112, 12.006, 7.254], [6.497, 8.578, 5.804], [11.386, 8.559, 1.198], [3.345, 8.977, 6.719], [0.359, 9.22, 5.462], [5.982, 6.893, 4.758], [9.583, 4.087, 2.006], [6.486, 3.942, 3.34], [0.798, 6.556, 3.811], [8.757, 12.468, 2.471], [7.561, 5.502, 8.188], [3.701, 12.016, 10.959], [6.101, 1.168, 1.299], [3.731, 4.749, 11.184], [8.734, 10.527, 3.141], [8.583, 1.867, 11.394], [11.77, 9.569, 4.31], [7.587, 9.418, 1.848], [8.654, 6.836, 11.612], [2.805, 9.856, 2.416], [3.287, 5.035, 5.146], [8.069, 4.433, 6.49], [0.329, 7.17, 5.747], [5.333, 12.548, 9.824], [3.751, 6.251, 2.072], [0.316, 10.645, 8.591], [0.053, 12.174, 9.947], [1.742, 3.281, 0.774], [9.635, 5.56, 5.787], [7.101, 11.64, 12.357], [5.443, 3.019, 8.379], [5.132, 5.972, 10.288], [6.838, 11.284, 10.33], [11.19, 5.686, 10.261], [11.193, 4.259, 5.747], [9.795, 0.522, 6.141], [1.142, 9.751, 11.753], [10.459, 1.707, 12.209], [0.902, 1.51, 1.38], [10.673, 12.858, 1.839], [1.049, 2.81, 10.63], [2.767, 0.826, 4.301], [8.753, 1.518, 9.378], [5.141, 11.915, 6.477], [10.625, 12.762, 12.816], [1.419, 0.088, 13.016], [1.528, 4.691, 4.165], [12.244, 5.399, 8.541], [6.66, 4.307, 0.147], [12.501, 9.814, 2.396], [1.484, 1.138, 5.916], [3.484, 2.439, 8.566], [5.869, 0.074, 5.0]]}}, "structure_relaxed_by_dft": {"cubic_cell_side_angstrom": 13.026, "positions_angstrom": {"As": [[4.058, 10.639, 5.713], [3.206, 1.473, 12.604], [2.815, 9.794, 0.628], [7.918, 5.658, 1.33], [1.603, 4.832, 10.178], [5.03, 5.167, 7.999], [5.622, 3.563, 0.799], [4.231, 6.986, 3.836], [9.781, 11.725, 8.684], [8.14, 10.38, 12.189], [9.837, 7.064, 9.58], [0.279, 8.412, 10.206]], "S": [[4.675, 1.478, 4.835], [4.543, 9.959, 3.555], [11.248, 6.279, 1.696], [1.228, 8.13, 0.394], [0.331, 1.456, 5.967], [11.775, 12.824, 8.944], [7.525, 8.27, 11.601], [4.656, 8.421, 0.607], [11.34, 8.683, 9.119], [12.874, 4.078, 12.875], [11.387, 6.655, 3.734], [10.842, 3.22, 7.615], [6.692, 8.641, 6.986], [4.63, 0.472, 1.005], [12.0, 0.464, 4.717], [9.871, 11.383, 6.437], [7.131, 8.587, 4.985], [10.582, 8.491, 4.102], [4.635, 8.842, 7.029], [1.564, 8.584, 5.935], [6.525, 6.786, 4.243], [9.978, 4.689, 1.514], [6.923, 4.07, 2.599], [0.917, 5.306, 5.3], [9.089, 0.14, 2.073], [7.089, 4.27, 8.468], [2.827, 0.082, 10.776], [6.313, 1.449, 0.306], [3.635, 4.934, 11.211], [9.508, 11.129, 2.227], [7.99, 0.912, 10.471], [12.989, 9.87, 5.837], [7.901, 10.153, 1.438], [9.343, 7.335, 11.782], [2.551, 9.848, 2.906], [3.829, 4.725, 3.761], [7.332, 3.688, 6.501], [0.913, 6.786, 6.724], [4.665, 12.956, 9.882], [4.062, 6.711, 1.551], [1.048, 10.449, 9.513], [12.773, 11.793, 10.391], [1.394, 4.08, 1.191], [8.741, 4.944, 5.7], [5.958, 11.017, 12.18], [4.149, 3.155, 8.573], [4.35, 6.325, 9.892], [5.281, 11.029, 10.226], [11.118, 5.285, 10.173], [10.452, 3.766, 5.71], [10.183, 0.231, 5.611], [12.713, 8.956, 12.356], [9.494, 2.052, 11.281], [1.325, 2.267, 2.18], [10.712, 1.002, 1.19], [0.629, 3.088, 11.237], [2.973, 0.39, 4.387], [8.48, 0.564, 8.509], [5.975, 11.794, 6.2], [10.781, 0.702, 12.184], [1.354, 0.799, 0.723], [2.771, 4.407, 5.481], [12.012, 4.753, 8.422], [7.036, 4.687, 12.473], [12.173, 9.807, 3.963], [1.909, 0.185, 6.161], [2.144, 3.442, 8.399], [6.14, 0.048, 4.627]]}}, "run_times": ["a learned potential's quench at 0.5 K/ps in LAMMPS, 4 melts to a run, 4 runs (400 atoms): 6,266 to 6,352 s each on 4 vCPUs (AMD EPYC).", "a learned potential's quench of 6 small cells in LAMMPS (80 atoms): 259 s on 4 vCPUs (AMD EPYC).", "r²SCAN-D3 relaxation, 6 runs (80 atoms): 157 to 695 s each on 16 vCPUs (AMD EPYC, Intel Xeon).", "r²SCAN-D3 single point, 6 runs (80 atoms): 7 to 12 s each on 16 vCPUs (AMD EPYC).", "HSE06 single point, 6 runs (80 atoms): 15 to 25 s each on 16 vCPUs (AMD EPYC, Intel Xeon)."]}